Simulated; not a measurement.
{"property": "local vibrational modes of a defect", "host": "zinc-blende CdTe", "formula": "CdTe", "defect": "a vacancy of Cd paired with an interstitial H", "symbol": "v_Cd–H_i", "charge": "+1", "space_group_of_the_host": "F-43m", "series": ["Local modes of an interstitial H paired with another defect, in zinc-blende CdTe", "Local modes of v_Cd–H_i in zinc-blende CdTe, by charge", "Local modes of v_Cd–H_i(+1) across hosts"], "method": "Every value is calculated by DFT, and not measured, in the plane-wave PAW program VASP 6.6.1, and is in the meta-GGA r²SCAN unless it's under another method's name. The cell has 64 sites, on the lattice of r²SCAN in our DFT code, with a shifted 2×2×2 k-mesh, a cutoff of 500 eV and the PAW files Cd_GW, H_GW and Te_GW. Its charge has a uniform background, and its forces no correction for that. Each run began with a rough one in PBEsol, from neutral atoms, whose mismatch in charge can set off a BRMIX warning there. The form and spin that it starts from were the lowest at this charge in HSE06, in a search of many sites, shapes and spins in our DFT code, on an earlier build, in which this charge is stable for some Fermi levels. That leaves out states whose carrier spreads into the host's bands. Such a search misses a lower form in about 4% of cases. r²SCAN relaxed that start, and moved the light atom (H#1) by ±0.02 Å along three axes. The other force constants began as the perfect supercell's in r²SCAN, with guessed springs for new bonds. Those that a local mode needs were then calculated, by further moves along it, until at least 95% of it lay along calculated moves. That analysis is by our own code. To compare methods, r²SCAN, the screened hybrid HSE06 and the GGAs PBEsol and RPBE were each set to relax the defect in a cell of 64 sites with one k-point, and to move it there along the highest of those modes, up to three (only the highest of a degenerate set), allowing for a small change in their shape. All keep that one lattice. Each method's own would change its values. A stretch's anharmonic levels solve Schrödinger's equation on r²SCAN's curve along that mode alone. That leaves out its coupling to bends, rotation and the neighbours' own motion, which matters most for H between two atoms or in a strong hydrogen bond. There is no dispersion term, spin–orbit coupling, temperature or zero-point expansion of the lattice.", "lab_check": "For modes of H, r²SCAN passed a check against 43 measured lines, mostly stretches, in Si, Ge, III–V and II–VI compounds and oxides. Taking the anharmonic fundamental where one is given, it was 3.3% off on average and 12% at worst, and its changes between defects in one host were 15% off, with the right sign in all 61 that were over 3%. Ten of those stretches have only a harmonic value, which was 5% too high on average. With the same anharmonic shifts, HSE06 was about 4% off (mostly too high), PBEsol 6% (mostly too low) and RPBE 3%. Over both H and heavier atoms, 45 isotope shifts were 4.6% off. Most of the measured lines were read in abstracts, reviews and tables, and no mode in a gap of the host's bands was among them.", "known_error": "No larger cell was tried in this host. In silicon, a cell of this size with this k-mesh mostly gave wavenumbers up to 3% lower than one of 216 sites, and another structure for H beside Pt or Ag. Harder PAW files at 950 eV changed 115 defects' modes by 0.5% on average and 7% at most. Moving every atom changed three defects' by at most 0.2%. A mode near a band's edge can count as local in one cell and not in another, and one can be missed if it's weakly localised, above all in a gap, or if it lies mostly on a displaced neighbour. Under 1,000 cm⁻¹ HSE06's values, which come from its forces, are now and then rough. ", "definitions": "A local mode here lies outside the perfect crystal's phonon bands (over 1% above their top, or in a gap and 2.5% clear of them), and has at least 30% of its kinetic energy on the light atoms and their neighbours. The defect's other atoms may have modes of their own, which are given apart, and only where they were calculated and lie over 2% above the bands. The point group is that of the atoms within about 3 Å of the defect, to 0.05 Å. Modes that it makes degenerate are given as one, at their mean, since the cell's shape and its k-points can split them, and can lower the point group too. Wavenumbers are harmonic unless they're called anharmonic, and are for each element's commonest isotope. Whether a mode shows in infrared absorption or Raman scattering isn't calculated. A light atom's force constants and own wavenumbers are with every other atom held, along its three principal axes, and aren't lines of a spectrum. Its quartiles are those of the wavenumbers among which its kinetic energy along that axis is shared once all atoms move. Inside the host's bands these are rough, since they rest mostly on the perfect crystal's force constants, and are no sharp lines. A small v is a vacancy.", "notes": ["In the search this charge was not stable in r²SCAN, so it may not occur in equilibrium."], "structure_in_r²SCAN": {"shape": "One H lies between the sites, with 1 Te at 1.66 Å. A 4-fold site of Cd is empty, 1.55 Å from the H. Of the host's other atoms, these have drawn together: Te–Te from 4.64 to 2.81 Å. Of the host's other atoms, these have drawn apart: Cd–Te from 2.84 to 4.22 Å and Cd–Te from 2.84 to 4.22 Å.", "point_group": "Cs", "atoms_Å": {"H#1": "0.000 0.000 0.000", "Te#2": "0.995 0.888 0.995", "Te#3": "0.168 -2.668 -1.820", "Te#4": "-1.819 -2.668 0.167"}, "largest_force_left_eV/Å": 0.005}, "electrons_in_r²SCAN": {"net_spin_μB": 0, "least_gap_within_one_spin_at_the_k_point_eV": 1.4, "energies_of_other_net_spins_above_it_unrelaxed_with_64_sites_and_one_k_point_eV": {"2 μB": 1.51}}, "top_of_the_host's_phonon_bands_in_r²SCAN": "158 cm⁻¹, from the force constants of a perfect cell of 216 sites. Those lack the long-range field of the longest longitudinal optical waves, which may lie higher, or in a gap. Without that field a gap among the optical bands can also close, and a mode in it then isn't listed.", "local_modes": [{"r²SCAN_wavenumber_cm⁻¹": 2077, "degeneracy": 1, "lies": "1212% above the host's phonon bands", "motion": "It mainly stretches Te#2–H#1.", "shares_of_its_kinetic_energy": {"H#1": 0.99}, "moves_for_a_longest_of_1": {"H#1": "-0.60 -0.54 -0.60"}, "changes_of_bonds_with_those_moves": {"H#1–Te#2": 1.01}, "direction_of_H#1's_move": "3° from a ⟨111⟩ direction", "isotopes_in_r²SCAN": [{"change": "D in place of H at H#1", "wavenumber_cm⁻¹": 1475, "shift_cm⁻¹": -602.2, "ratio_of_H's_to_D's": 1.408}], "anharmonic_in_r²SCAN": {"fundamental_cm⁻¹": 1987, "change_from_the_harmonic_%": -4.3, "first_overtone_cm⁻¹": 3882, "fundamental_with_D_cm⁻¹": 1430, "ratio_of_H's_to_D's": 1.39, "change_in_Te#2–H#1_in_Å_and_energy_in_eV": ["-0.324 1.430", "-0.162 0.272", "0.000 0.000", "0.162 0.162", "0.324 0.504", "0.486 0.892"]}, "by_method_with_64_sites_and_one_k_point_cm⁻¹": {"r²SCAN": 2075, "HSE06": 2090, "PBEsol": 1947, "RPBE": 1995}, "methods'_range_as_%_of_their_mean": 7.0}, {"r²SCAN_wavenumber_cm⁻¹": 381, "degeneracy": 1, "lies": "141% above the host's phonon bands", "motion": "H#1 moves across its bond to Te#2: a bend, or wag.", "shares_of_its_kinetic_energy": {"H#1": 0.98}, "moves_for_a_longest_of_1": {"H#1": "-0.72 0.02 0.70"}, "direction_of_H#1's_move": "1° from a ⟨110⟩ direction", "isotopes_in_r²SCAN": [{"change": "D in place of H at H#1", "wavenumber_cm⁻¹": 272, "shift_cm⁻¹": -108.7, "ratio_of_H's_to_D's": 1.399}], "by_method_with_64_sites_and_one_k_point_cm⁻¹": {"r²SCAN": 390, "HSE06": 412, "PBEsol": 393, "RPBE": 376}, "methods'_range_as_%_of_their_mean": 9.3}, {"r²SCAN_wavenumber_cm⁻¹": 379, "degeneracy": 1, "lies": "140% above the host's phonon bands", "motion": "H#1 moves across its bond to Te#2: a bend, or wag.", "shares_of_its_kinetic_energy": {"H#1": 0.98}, "moves_for_a_longest_of_1": {"H#1": "-0.36 0.84 -0.40"}, "direction_of_H#1's_move": "22° from a ⟨111⟩ direction", "isotopes_in_r²SCAN": [{"change": "D in place of H at H#1", "wavenumber_cm⁻¹": 272, "shift_cm⁻¹": -107.6, "ratio_of_H's_to_D's": 1.396}], "by_method_with_64_sites_and_one_k_point_cm⁻¹": {"r²SCAN": 387, "HSE06": 393, "PBEsol": 373, "RPBE": 366}, "methods'_range_as_%_of_their_mean": 7.1}], "modes_above_the_bands_on_the_defect's_other_atoms": [{"r²SCAN_wavenumber_cm⁻¹": 164, "atom_with_the_largest_share": "Te (48%), 3.2 Å from the nearest light atom, with Te at 2.81 Å, Cd at 2.87 Å, Cd at 2.89 Å and H at 3.23 Å"}], "light_atoms_in_r²SCAN": [{"atom": "H#1", "neighbours_Å": {"Te#2": 1.664}, "principal_axes": [{"axis": "-0.60 -0.54 -0.60", "force_constant_eV/Å²": 15.9, "own_wavenumber_cm⁻¹": 2069, "quartiles_cm⁻¹": [2080, 2080, 2080]}, {"axis": "-0.71 0.01 0.70", "force_constant_eV/Å²": 0.53, "own_wavenumber_cm⁻¹": 378, "quartiles_cm⁻¹": [380, 380, 380]}, {"axis": "0.37 -0.84 0.39", "force_constant_eV/Å²": 0.52, "own_wavenumber_cm⁻¹": 375, "quartiles_cm⁻¹": [380, 380, 380]}], "harmonic_zero_point_energy_saved_by_D_meV": 51}], "bonds_by_method_with_64_sites_and_one_k_point_Å": {"H#1–Te#2": {"r²SCAN": 1.664, "HSE06": 1.664, "PBEsol": 1.689, "RPBE": 1.681}}, "host_crystal": {"primitive_cell_Å": ["3.2787 -3.2787 0.0000", "-3.2787 0.0000 -3.2787", "3.2787 3.2787 0.0000"], "supercell_matrices": {"64 sites": [[-2, -4, -2], [-2, 0, 2], [-2, 0, -2]]}}, "run_times": ["r²SCAN relaxation, force constants and local modes, in VASP, in the small cell, on a 2×2×2 k-mesh (64 atoms): 5,376 s on 32 vCPUs (AMD EPYC).", "r²SCAN relaxation and displacements, in VASP, in the small cell (64 atoms): 734 s on 32 vCPUs (Intel Xeon).", "HSE06 relaxation and displacements, in VASP, in the small cell (64 atoms): 5,586 s on 32 vCPUs (AMD EPYC).", "PBEsol relaxation and displacements, in VASP, in the small cell (64 atoms): 403 s on 32 vCPUs (Intel Xeon).", "RPBE relaxation and displacements, in VASP, in the small cell (64 atoms): 397 s on 32 vCPUs (Intel Xeon).", "r²SCAN single point at another spin, in VASP, in the small cell (64 atoms): 245 s on 32 vCPUs (AMD EPYC)."]}